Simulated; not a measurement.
{"property": "nucleation of a metal on a surface: a small cluster, flat against heaped", "metal": "Sn", "atoms": 2, "substrate": "monolayer WS₂", "series": ["Sn clusters on monolayer WS₂, by the number of atoms", "Clusters of 2 atoms on monolayer WS₂, by the metal", "Clusters of 2 Sn atoms, by the substrate"], "slab": "It's one free-standing layer. Its cell has 48 atoms.", "method": "Plane-wave PAW DFT, with a dipole correction, a 2×2 k-mesh and 0.03 eV of Gaussian smearing, from which the energies are extrapolated to none. r²SCAN+rVV10 (cutoff 450 eV) chose the structures. PBEsol (420 eV) and rev-vdW-DF2 (420 eV) relaxed those again wherever they give a value, with no wider search. Each of these has its own lattice constant. HSE06+D3(BJ) (420 eV) gives single points on r²SCAN+rVV10's structures. In the DFT code each final energy had a search for lower electronic states with collinear spins, which doesn't try every magnetic order. There is no spin–orbit, zero-point or thermal term, and no vibrations were calculated. The free atom is in each method's lowest state, which needn't be the real atom's.", "search": "The learned potentials PET-MAD-S v1.6.0 and PET-OMat-S v1.0.0 (with D3) and a third one relaxed 350 random, grown and altered starts, and any that split or came within 4.3 Å of its periodic image was dropped. r²SCAN+rVV10 at 450 eV on a 1×1 k-mesh shifted off Γ began to relax 10 of their low structures, and went on with 5, of which 1 had the full settings. A potential also chose some of the relaxations' steps, but every structure here ends on DFT's own forces (at most 0.06 eV/Å, or 0.08 in the other relaxed methods).", "definitions": "A cluster is heaped if an atom sits on top of others, or stands over 1.2 Å above one and clearly further from the slab, so an upright one counts. Any other is called flat, and can be tilted, puckered or even three-dimensional. Either may be a saddle. One under which a bond of the slab has parted counts apart, as reacted. Reactions, alloying and defects weren't searched for. But for their difference, the energies are of the lower of flat and heaped, and a positive binding is a gain.", "known_errors": "This method missed our own marks against measurements. In r²SCAN+rVV10, dimers' binding on metals had a median error of 47% (0.09 eV; always guessing the measured median gives 34%), too strong in 6 of 14, with the right sign in 10 of 11 changes over 0.1 eV. Lone atoms' binding, nearly all on metals, had a median error of 26% (0.53 eV; always guessing the measured median gives 15%), too strong in 21 of 26, with the right sign in 48 of 62 changes over 0.1 eV. Whether the flat cluster of six is the lower gave the observed wetting in 50 of 59 pairs, and wrongly said 'wets' in 9 and 'does not wet' in 0, while guessing that metals alone are wetted gets 50. No nitride, silica or passivated face was among these. A search of twice the effort from another seed, on 25 random pairs of this sort, ended over 0.1 eV lower for 8 of 129 structures and as much higher for 1 (by at most 1.2 eV, or 11% of that one's binding against free atoms). It found 6 forms that the first hadn't, and missed 3. With a denser mesh (and a metal one layer thicker) or a wider sheet, the binding per atom of 12 clusters of four against free atoms moved by at most 0.09 eV (2%). Heaped less flat moved by at most 0.11 eV (10% of its mean size), but for one case whose new search missed the lowest heap, by 2.0 eV.", "doubts": ["Some of these results are doubtful; see the notes after them."], "energies_eV": {"binding per atom, against lone adatoms": {"r²SCAN+rVV10": 0.82, "PBEsol": 0.97, "rev-vdW-DF2": 0.88, "HSE06+D3(BJ)": 0.85}, "binding of the last atom, against a lone adatom": {"r²SCAN+rVV10": 1.63, "PBEsol": 1.94, "rev-vdW-DF2": 1.77, "HSE06+D3(BJ)": 1.69}, "binding per atom, against free atoms": {"r²SCAN+rVV10": 1.83, "PBEsol": 1.99, "rev-vdW-DF2": 1.92, "HSE06+D3(BJ)": 2.05}}, "agreement_on_the_sign": {"binding per atom, against lone adatoms": "all 4 methods agree"}, "forms_not_found": {"heaped": "Of the heaped structures that r²SCAN+rVV10 followed, 3 became flat."}, "structures_in_r²SCAN+rVV10": {"surface_cell_ang": [[12.68, 0.0], [6.34, 10.98]], "flat": {"shape": "a line", "raised_atoms": 0, "distances_between_neighbours_ang": [2.81], "each_atom's_nearest_in_the_slab_ang": ["S 2.60", "S 2.61"], "heights_over_the_clean_slab's_highest_atom_but_H_ang": [2.58, 2.58], "largest_move_of_a_slab_atom_but_H_ang": 0.05, "bader_charge_e": 0.39, "atoms'_Hirshfeld_moments_muB": [0.0, 0.0], "moment_of_the_cell_muB": 0.0, "highest_filled_and_lowest_empty_level_on_the_mesh_from_the_vacuum_eV": [-4.66, -3.86], "binding_within_the_cluster_lifted_off_and_frozen_eV": 2.55, "binding_of_that_frozen_cluster_to_the_slab_eV": 1.11, "distance_to_its_periodic_image_ang": 9.9, "atoms_from_its_middle_ang": ["Sn 0.71 1.22 0.00", "Sn -0.71 -1.22 0.00"], "nearest_slab_atoms_ang": ["S 0.66 1.40 -2.60", "S -0.89 -1.28 -2.60"]}}, "states_in_HSE06+D3(BJ)": {"flat": {"moment_of_the_cell_muB": 0.0, "highest_filled_and_lowest_empty_level_on_the_mesh_from_the_vacuum_eV": [-4.67, -3.63]}, "clean slab": {"band_edges_from_the_vacuum_on_a_3x3_mesh_through_Gamma_eV": [-6.12, -3.79]}}, "lone_adatom": {"binding_against_the_free_atom_eV": {"r²SCAN+rVV10": 1.01, "PBEsol": 1.02, "rev-vdW-DF2": 1.03, "HSE06+D3(BJ)": 1.21}, "in_r²SCAN+rVV10": {"each_atom's_nearest_in_the_slab_ang": ["S 2.57"], "heights_over_the_clean_slab's_highest_atom_but_H_ang": [2.55], "largest_move_of_a_slab_atom_but_H_ang": 0.02, "bader_charge_e": 0.27, "atoms'_Hirshfeld_moments_muB": [1.4], "moment_of_the_cell_muB": 2.0, "highest_filled_and_lowest_empty_level_on_the_mesh_from_the_vacuum_eV": [-4.58, -3.66]}}, "free_atom's_unpaired_electrons": {"r²SCAN+rVV10": 2.0, "PBEsol": 2.0, "rev-vdW-DF2": 2.0, "HSE06+D3(BJ)": 2.0}, "clean_slab_in_r²SCAN+rVV10": {"band_edges_from_the_vacuum_on_a_3x3_mesh_through_Gamma_eV": [-5.95, -3.98]}, "notes_on_the_results": {"doubts": ["The program questioned the state or energy of the free atom in PBEsol (fractionally_occupied_shell) and the free atom in rev-vdW-DF2 (fractionally_occupied_shell)."]}, "run_times": ["relaxations with a learned potential, and not DFT, 5 runs (49 to 50 atoms): 1 to 6 s each on one shared H100.", "search for a cluster's structures on the learned potential PET-MAD-S v1.6.0, 2 runs (49 to 50 atoms): 77 to 187 s each on 8 vCPUs (AMD EPYC).", "search for a cluster's structures on the learned potential PET-OMat-S v1.0.0, 2 runs (49 to 50 atoms): 61 to 230 s each on 8 vCPUs (AMD EPYC).", "r²SCAN+rVV10 points of a first look at a cluster, in the DFT code, 5 runs (49 to 50 atoms): 69 to 310 s each on 8 vCPUs (AMD EPYC, AMD EPYC 9755, Intel Xeon).", "r²SCAN+rVV10 points of a first look at a cluster (first steps chosen on PET-MAD-S v1.6.0, corrected to them), in the DFT code, 5 runs (49 to 50 atoms): 108 to 196 s each on 8 vCPUs (AMD EPYC, AMD EPYC 9755, Intel Xeon).", "r²SCAN+rVV10 points of a first look at a cluster (first steps chosen on PET-OMat-S v1.0.0, corrected to them), in the DFT code, 6 runs (49 to 50 atoms): 101 to 310 s each on 8 vCPUs (AMD EPYC, AMD EPYC 9755, Intel Xeon).", "r²SCAN+rVV10 points that relax a cluster, in the DFT code, 2 runs (50 atoms): 112 to 219 s each on 8 vCPUs (AMD EPYC 9755).", "r²SCAN+rVV10 points that relax a cluster (first steps chosen on PET-OMat-S v1.0.0, corrected to them), in the DFT code, 3 runs (49 to 50 atoms): 129 to 787 s each on 8 vCPUs (AMD EPYC, AMD EPYC 9755, Intel Xeon).", "r²SCAN+rVV10 points that relax a cluster, with the search for lower states (first steps chosen on PET-OMat-S v1.0.0, corrected to them), in the DFT code (50 atoms): 303 s on 16 vCPUs (AMD EPYC 9755).", "PBEsol points that relax a cluster, with the search for lower states (first steps chosen on PET-OMat-S v1.0.0, corrected to them), in the DFT code (50 atoms): 126 s on 16 vCPUs (Intel Xeon).", "rev-vdW-DF2 points that relax a cluster, with the search for lower states (first steps chosen on PET-OMat-S v1.0.0, corrected to them), in the DFT code (50 atoms): 136 s on 16 vCPUs (Intel Xeon 6975P-C).", "HSE06+D3(BJ) single point of a cluster on its slab, with the search for lower states, in the DFT code, 2 runs (49 to 50 atoms): 941 to 989 s each on 32 vCPUs (Intel Xeon).", "r²SCAN+rVV10 single points of a cluster lifted off its slab, with the search for lower states, in the DFT code (2 atoms): 154 s on 8 vCPUs (Intel Xeon).", "r²SCAN+rVV10 scan of a sheet's lattice constant in the DFT code (3 atoms): 13 s on 8 vCPUs (AMD EPYC).", "r²SCAN+rVV10 relaxation of a clean slab (48 atoms): 75 s on 16 vCPUs (AMD EPYC).", "test of whether clusters break a slab's bonds, on the learned potential PET-MAD-S v1.6.0 (52 atoms): 47 s on 4 vCPUs (Intel Xeon).", "test of whether clusters break a slab's bonds, on the learned potential PET-OMat-S v1.0.0 (52 atoms): 46 s on 4 vCPUs (Intel Xeon).", "drawing of a cluster's random starts, 14 runs (49 to 54 atoms): 3 to 4 s each on 4 vCPUs (AMD EPYC, Intel Xeon).", "r²SCAN+rVV10 points that relax a cluster (first steps chosen on PET-MAD-S v1.6.0, corrected to them), in the DFT code (49 atoms): 452 s on 8 vCPUs (Intel Xeon).", "r²SCAN+rVV10 points that relax a cluster, with the search for lower states, in the DFT code (49 atoms): 258 s on 16 vCPUs (Intel Xeon 6975P-C).", "PBEsol scan of a sheet's lattice constant in the DFT code (3 atoms): 12 s on 8 vCPUs (AMD EPYC).", "PBEsol relaxation of a clean slab, 2 runs (48 atoms): 8 to 68 s each on 16 vCPUs (AMD EPYC).", "PBEsol points that relax a cluster, with the search for lower states, in the DFT code (49 atoms): 247 s on 16 vCPUs (Intel Xeon).", "rev-vdW-DF2 scan of a sheet's lattice constant in the DFT code (3 atoms): 23 s on 8 vCPUs (AMD EPYC).", "rev-vdW-DF2 relaxation of a clean slab, 2 runs (48 atoms): 11 to 86 s each on 16 vCPUs (AMD EPYC, Intel Xeon).", "rev-vdW-DF2 points that relax a cluster, with the search for lower states, in the DFT code (49 atoms): 116 s on 16 vCPUs (AMD EPYC).", "r²SCAN+rVV10 single point of a clean slab, with the search for lower states, in the DFT code (48 atoms): 66 s on 16 vCPUs (AMD EPYC).", "r²SCAN+rVV10 states of a free atom in the DFT code (1 atoms): 148 s on 8 vCPUs (AMD EPYC).", "r²SCAN+rVV10 single point of a clean slab, for its band edges, in the DFT code (48 atoms): 8 s on one H200.", "PBEsol single point of a clean slab, with the search for lower states, in the DFT code (48 atoms): 32 s on 16 vCPUs (AMD EPYC).", "PBEsol states of a free atom in the DFT code (1 atoms): 70 s on 8 vCPUs (AMD EPYC).", "rev-vdW-DF2 single point of a clean slab, with the search for lower states, in the DFT code (48 atoms): 40 s on 16 vCPUs (AMD EPYC).", "rev-vdW-DF2 states of a free atom in the DFT code (1 atoms): 54 s on 8 vCPUs (AMD EPYC).", "HSE06+D3(BJ) single point of a clean slab, with the search for lower states, in the DFT code (48 atoms): 23 s on one H200.", "HSE06+D3(BJ) states of a free atom in the DFT code (1 atoms): 107 s on 8 vCPUs (AMD EPYC).", "HSE06+D3(BJ) single point of a clean slab, for its band edges, in the DFT code (48 atoms): 8 s on one H200."]}